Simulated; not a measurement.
{"series": "Nb clusters on Cu(111)", "what_changes": "the number of atoms", "about": "These values are gathered from the members' own records, and the series may have further members that aren't given here. A pair of members is compared in the methods that have both. The methods disagree on it if two put it in opposite orders, each by more than any stated margin, and it's otherwise too close to tell if one is within that margin. Signs are counted likewise. A percentage is null where the mean size is within the margin. Agreement between methods doesn't show that they're right.", "quantities": [{"quantity": "binding of the last atom, against a lone adatom, in eV", "methods_and_checks": ["Slab DFT in our DFT code, on the lowest flat and heaped clusters that a search with learned potentials and DFT found. Each semilocal method relaxed those, and any hybrid's or VASP's values are single points. A positive binding is a gain. One that breaks or much stretches a bond of the slab counts as reacted, and is used only where no other was found, or where most clusters react. A cluster is heaped if an atom sits on top of others, or stands over 1.2 Å above one and clearly further from the slab, so an upright one counts. Any other is called flat, and can be tilted, puckered or even three-dimensional. Either may be a saddle. This method missed our own marks against measurements. In r²SCAN+rVV10, dimers' binding on metals had a median error of 47% (0.09 eV; always guessing the measured median gives 34%), too strong in 6 of 14, with the right sign in 10 of 11 changes over 0.1 eV. Lone atoms' binding, nearly all on metals, had a median error of 26% (0.53 eV; always guessing the measured median gives 15%), too strong in 21 of 26, with the right sign in 48 of 62 changes over 0.1 eV. Whether the flat cluster of six is the lower gave the observed wetting in 50 of 59 pairs, and wrongly said 'wets' in 9 and 'does not wet' in 0, while guessing that metals alone are wetted gets 50. No nitride, silica or passivated face was among these. The search can miss a form's lowest cluster, and the slab, its mesh or a sheet's cell can be too small. A search of twice the effort from another seed, on 25 random pairs whose surface mostly stays intact, ended over 0.1 eV lower for 8 of 129 structures and as much higher for 1 (by at most 1.2 eV, or 11% of that one's binding against free atoms). It found 6 forms that the first hadn't, and missed 3. With a denser mesh (and a metal one layer thicker) or a wider sheet, the binding per atom of 12 clusters of four against free atoms moved by at most 0.09 eV (2%). Heaped less flat moved by at most 0.11 eV (10% of its mean size), but for one case whose new search missed the lowest heap, by 2.0 eV."], "members": [{"member": "2 atoms", "note": "Its own record lists doubts.", "r²SCAN+rVV10": 2.35, "RPBE": 2.66, "PBEsol": 3.04}, {"member": "3 atoms", "note": "Its own record lists doubts.", "r²SCAN+rVV10": 2.2, "RPBE": 2.37, "PBEsol": 2.63}, {"member": "4 atoms", "note": "Its own record lists doubts.", "r²SCAN+rVV10": 2.48, "RPBE": 2.54, "PBEsol": 2.93}, {"member": "5 atoms", "note": "Its own record lists doubts.", "r²SCAN+rVV10": 2.05, "RPBE": 2.12, "PBEsol": 2.43}, {"member": "6 atoms", "note": "Its own record lists doubts.", "r²SCAN+rVV10": 2.33, "RPBE": 2.37, "PBEsol": 2.74}], "agreement": {"margin": 0.05, "all methods": {"on_each_member's_sign": {"agree": 5, "disagree": 0}, "on_each_pair's_order": {"agree": 7, "disagree": 1, "too_close_to_tell": 2}}, "RPBE against r²SCAN+rVV10": {"on_each_member's_sign": {"agree": 5, "disagree": 0}, "on_each_pair's_order": {"agree": 7, "disagree": 1, "too_close_to_tell": 2}, "mean_difference": 0.13, "mean_absolute_difference_as_percent_of_the_mean_size": 5.7, "mean_absolute_difference_in_changes_between_members_as_percent_of_their_mean_size": 64.4}, "PBEsol against r²SCAN+rVV10": {"on_each_member's_sign": {"agree": 5, "disagree": 0}, "on_each_pair's_order": {"agree": 8, "disagree": 1, "too_close_to_tell": 1}, "mean_difference": 0.472, "mean_absolute_difference_as_percent_of_the_mean_size": 20.7, "mean_absolute_difference_in_changes_between_members_as_percent_of_their_mean_size": 65.3}}}, {"quantity": "energy per atom over the bulk metal, in eV", "methods_and_checks": ["Slab DFT in our DFT code, on the lowest flat and heaped clusters that a search with learned potentials and DFT found. Each semilocal method relaxed those, and any hybrid's or VASP's values are single points. A positive binding is a gain. One that breaks or much stretches a bond of the slab counts as reacted, and is used only where no other was found, or where most clusters react. A cluster is heaped if an atom sits on top of others, or stands over 1.2 Å above one and clearly further from the slab, so an upright one counts. Any other is called flat, and can be tilted, puckered or even three-dimensional. Either may be a saddle. This method missed our own marks against measurements. In r²SCAN+rVV10, dimers' binding on metals had a median error of 47% (0.09 eV; always guessing the measured median gives 34%), too strong in 6 of 14, with the right sign in 10 of 11 changes over 0.1 eV. Lone atoms' binding, nearly all on metals, had a median error of 26% (0.53 eV; always guessing the measured median gives 15%), too strong in 21 of 26, with the right sign in 48 of 62 changes over 0.1 eV. Whether the flat cluster of six is the lower gave the observed wetting in 50 of 59 pairs, and wrongly said 'wets' in 9 and 'does not wet' in 0, while guessing that metals alone are wetted gets 50. No nitride, silica or passivated face was among these. The search can miss a form's lowest cluster, and the slab, its mesh or a sheet's cell can be too small. A search of twice the effort from another seed, on 25 random pairs whose surface mostly stays intact, ended over 0.1 eV lower for 8 of 129 structures and as much higher for 1 (by at most 1.2 eV, or 11% of that one's binding against free atoms). It found 6 forms that the first hadn't, and missed 3. With a denser mesh (and a metal one layer thicker) or a wider sheet, the binding per atom of 12 clusters of four against free atoms moved by at most 0.09 eV (2%). Heaped less flat moved by at most 0.11 eV (10% of its mean size), but for one case whose new search missed the lowest heap, by 2.0 eV."], "members": [{"member": "2 atoms", "note": "Its own record lists doubts.", "r²SCAN+rVV10": 2.16, "RPBE": 2.1, "PBEsol": 2.24}, {"member": "3 atoms", "note": "Its own record lists doubts.", "r²SCAN+rVV10": 1.82, "RPBE": 1.75, "PBEsol": 1.86}, {"member": "4 atoms", "note": "Its own record lists doubts.", "r²SCAN+rVV10": 1.58, "RPBE": 1.53, "PBEsol": 1.6}, {"member": "5 atoms", "note": "Its own record lists doubts.", "r²SCAN+rVV10": 1.52, "RPBE": 1.49, "PBEsol": 1.55}, {"member": "6 atoms", "note": "Its own record lists doubts.", "r²SCAN+rVV10": 1.43, "RPBE": 1.41, "PBEsol": 1.46}], "agreement": {"margin": 0.04, "all methods": {"on_each_member's_sign": {"agree": 5, "disagree": 0}, "on_each_pair's_order": {"agree": 9, "disagree": 0, "too_close_to_tell": 1}}, "RPBE against r²SCAN+rVV10": {"on_each_member's_sign": {"agree": 5, "disagree": 0}, "on_each_pair's_order": {"agree": 9, "disagree": 0, "too_close_to_tell": 1}, "mean_difference": -0.046, "mean_absolute_difference_as_percent_of_the_mean_size": 2.7, "mean_absolute_difference_in_changes_between_members_as_percent_of_their_mean_size": 7.4}, "PBEsol against r²SCAN+rVV10": {"on_each_member's_sign": {"agree": 5, "disagree": 0}, "on_each_pair's_order": {"agree": 10, "disagree": 0}, "mean_difference": 0.04, "mean_absolute_difference_as_percent_of_the_mean_size": 2.4, "mean_absolute_difference_in_changes_between_members_as_percent_of_their_mean_size": 7.4}}}, {"quantity": "heaped less flat, for the whole cluster (positive if flat is lower), in eV", "methods_and_checks": ["Slab DFT in our DFT code, on the lowest flat and heaped clusters that a search with learned potentials and DFT found. Each semilocal method relaxed those, and any hybrid's or VASP's values are single points. A positive binding is a gain. One that breaks or much stretches a bond of the slab counts as reacted, and is used only where no other was found, or where most clusters react. A cluster is heaped if an atom sits on top of others, or stands over 1.2 Å above one and clearly further from the slab, so an upright one counts. Any other is called flat, and can be tilted, puckered or even three-dimensional. Either may be a saddle. This method missed our own marks against measurements. In r²SCAN+rVV10, dimers' binding on metals had a median error of 47% (0.09 eV; always guessing the measured median gives 34%), too strong in 6 of 14, with the right sign in 10 of 11 changes over 0.1 eV. Lone atoms' binding, nearly all on metals, had a median error of 26% (0.53 eV; always guessing the measured median gives 15%), too strong in 21 of 26, with the right sign in 48 of 62 changes over 0.1 eV. Whether the flat cluster of six is the lower gave the observed wetting in 50 of 59 pairs, and wrongly said 'wets' in 9 and 'does not wet' in 0, while guessing that metals alone are wetted gets 50. No nitride, silica or passivated face was among these. The search can miss a form's lowest cluster, and the slab, its mesh or a sheet's cell can be too small. A search of twice the effort from another seed, on 25 random pairs whose surface mostly stays intact, ended over 0.1 eV lower for 8 of 129 structures and as much higher for 1 (by at most 1.2 eV, or 11% of that one's binding against free atoms). It found 6 forms that the first hadn't, and missed 3. With a denser mesh (and a metal one layer thicker) or a wider sheet, the binding per atom of 12 clusters of four against free atoms moved by at most 0.09 eV (2%). Heaped less flat moved by at most 0.11 eV (10% of its mean size), but for one case whose new search missed the lowest heap, by 2.0 eV."], "members": [{"member": "4 atoms", "note": "Its own record lists doubts.", "r²SCAN+rVV10": 1.21, "RPBE": 0.81, "PBEsol": 1.22}, {"member": "5 atoms", "note": "Its own record lists doubts.", "r²SCAN+rVV10": 0.43, "RPBE": 0.09, "PBEsol": 0.47}, {"member": "6 atoms", "note": "Its own record lists doubts.", "r²SCAN+rVV10": 0.45, "RPBE": 0.31, "PBEsol": 0.49}], "agreement": {"margin": 0.05, "all methods": {"on_each_member's_sign": {"agree": 3, "disagree": 0}, "on_each_pair's_order": {"agree": 2, "disagree": 0, "too_close_to_tell": 1}}, "RPBE against r²SCAN+rVV10": {"on_each_member's_sign": {"agree": 3, "disagree": 0}, "on_each_pair's_order": {"agree": 2, "disagree": 0, "too_close_to_tell": 1}, "mean_difference": -0.293, "mean_absolute_difference_as_percent_of_the_mean_size": 42.1, "mean_absolute_difference_in_changes_between_members_as_percent_of_their_mean_size": 33.3}, "PBEsol against r²SCAN+rVV10": {"on_each_member's_sign": {"agree": 3, "disagree": 0}, "on_each_pair's_order": {"agree": 2, "disagree": 0, "too_close_to_tell": 1}, "mean_difference": 0.03, "mean_absolute_difference_as_percent_of_the_mean_size": 4.3, "mean_absolute_difference_in_changes_between_members_as_percent_of_their_mean_size": 3.8}}}]}